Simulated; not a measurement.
{"material": "F-43m AlSb(100) on Pbcn CaB₂O₄(101)", "family": "junctions of semiconductors and insulators", "design": {"substrate": "CaB2O4", "film": "AlSb", "fit": 1}, "method": "One abrupt interface between two stoichiometric slabs in vacuum, at 0 K, with the film strained to the substrate. Indices are on the axes of each space group's standard setting. Each crystal was relaxed beforehand in r²SCAN+rVV10 in VASP. The learned potential PET-MAD ranked its faces and endings, and with D3 chose the arrangement, and but for magnetic metals and some other magnets set the film's thinning and inner displacements and each slab's far face, which DFT holds as they are. r²SCAN+rVV10 in our DFT code (PAW, 480 eV, dipole correction) relaxed up to 6 Å on each side of the interface, and the same atoms of each slab alone, for up to three pairs of endings. The values are those of the pair with the highest work of separation less the cost of its two cuts, which is the potential's less what the bare slabs gain in DFT. Band edges are those of the unstrained bulk crystals in HSE06, plus any spin–orbit shift from r²SCAN in VASP, lined up by the atoms' potentials in each slab's middle, and followed to the interface along any field there.", "check_against_measurements": {"summary": "The valence offsets were compared with published measurements on 103 pairs, whatever face was measured, and the conduction offsets on 40, many of them derived from measured gaps. They were 0.91 and 0.93 eV off (root mean square). Half of the valence offsets were within 0.38 eV, but 19 missed by over 1 eV, and the worst by 3.9 eV. Sorted afterwards, those with a face that is said to be made neutral by a partly filled plane, or with a warning of a field, did no better than predicting no change, and those with a gap of over 6 eV were about 1.2 eV off. The work and the dipole are unchecked. About a fifth of the library was added after this comparison: most of its magnets, ordered alloys and semimetals, every crystal of over 24 atoms, and those with Pr, Nd or a noble gas.", "properties": {"valence offset": {"bar": "missed, with a mean error in a change of 0.92 eV, against a bar of 0.35 and 1.76 for predicting no change", "least_change_taken_as_resolved": "0.95 eV"}, "conduction offset": {"bar": "missed, with a mean error in a change of 0.70 eV, against a bar of 0.35 and 1.42 for predicting no change", "least_change_taken_as_resolved": "0.95 eV"}}}, "known_limit": "Our DFT code often warns that a k-mesh, which is shifted off Γ, lacks the crystal's symmetry. For 107 bulk crystals with that warning, the HSE06 gaps were within 0.1 eV of VASP's. Its effect on the slabs is untested.", "warnings": ["Only those faces of CaB₂O₄ that have small cells were tried, so it may have one of lower energy.", "Nothing tests how far the two crystals would react in time, or whether this interface could be grown. Other faces, endings or oxygen contents can give very different values."], "caution": "Some of these results are doubtful; see the notes after them.", "substrate": {"formula": "CaB2O4", "space_group": "Pbcn", "lattice_lengths_A": [11.622, 4.276, 6.104], "face": "(101)", "cells_in_the_ending": 1, "outer_planes_before_relaxing": "O, BO at 0.4 Å, BO₂ at 0.9 Å, Ca₂ at 1.4 Å (the cut goes through a plane of BO₂, and leaves it partly filled, with BO)", "on_the_relaxed_bare_face": "each element's outermost atom lies at a depth of 0.0 Å for O, 0.3 Å for B and 1.5 Å for Ca", "hse06_gap_eV": 7.22, "r2scan_rvv10_gap_without_spin_orbit_coupling_eV": 5.96, "spin_orbit_coupling_included": false, "bare_ionisation_energy_eV": 8.23, "bare_electron_affinity_eV": 1.01}, "film": {"formula": "AlSb", "space_group": "F-43m", "lattice_lengths_A": [6.165, 6.165, 6.165], "face": "(100)", "cells_in_the_ending": 2, "outer_planes_before_relaxing": "Sb, Al₂ at 1.5 Å", "on_the_relaxed_bare_face": "each element's outermost atom lies at a depth of 0.0 Å for Sb and 2.0 Å for Al", "note": "The lattice lengths are the unstrained crystal's, and the bare levels the strained film's.", "hse06_gap_eV": 1.55, "r2scan_rvv10_gap_without_spin_orbit_coupling_eV": 1.45, "spin_orbit_coupling_included": true, "bare_ionisation_energy_eV": 5.65, "bare_electron_affinity_eV": 4.1}, "fit": "6 cells of AlSb(100) on 2 of CaB₂O₄(101), with [011] along [010], in 112.3 Å² and 292 atoms; the film is strained by +0.4% and −1.9% in the plane and +0.9% along its normal", "values": {"valence_offset_eV": 3.32, "conduction_offset_eV": -2.34, "work_of_separation_J_per_m2": 0.28, "shortest_distance_across_A": 2.11, "interface_dipole_eV": 0.75, "alignment": "straddling (type I), with the lower conduction edge in AlSb and the higher valence edge in AlSb"}, "standard_errors": {}, "definitions": {"valence_offset_eV": "The film's valence edge less the substrate's.", "conduction_offset_eV": "The film's conduction edge less the substrate's.", "work_of_separation_J_per_m2": "The energy to part the interface into two relaxed slabs, with the film still strained.", "shortest_distance_across_A": "The shortest distance between an atom of the substrate and one of the film.", "interface_dipole_eV": "How far joining raises the film's levels against the substrate's, from where a common vacuum level puts them."}, "search": ["the learned potential PET-MAD, with D3's dispersion, relaxed 32 placings of 2 pairs of endings, and has a work of separation of 0.30 J/m² for this one", "CaB₂O₄ ends, before relaxing and in one cell of its face, in O, BO at 0.4 Å, BO₂ at 0.9 Å, Ca₂ at 1.4 Å (the cut goes through a plane of BO₂, and leaves it partly filled, with BO)", "AlSb(100) is made neutral by a partly filled outer plane, and ends, before relaxing and in 2 cells of its face, in Sb, Al₂ at 1.5 Å"], "other_endings": [], "bonding": "shortest distance across 2.11 Å (Sb–O, the film's atom first); contacts within 1.17 times their covalent radii and 0.7 Å of both atoms' shortest: Sb–O 0.9 per nm² at 2.11 Å, Sb–Ca 1.8 per nm² at 3.29–3.52 Å", "structure": {"cell_A": [[-8.553, 0.0, 0.0], [-4.276, -13.127, 0.0], [0.0, 0.0, 60.48]], "symbols": "O O B O O B Ca Ca B O O B O O O O B O O B Ca Ca B O O B O O O O B O O B Ca Ca B O O B O O O O B O O B Ca Ca B O O B O O O O B O O B Ca Ca B O O B O O O O B O O B Ca Ca B O O B O O O O B O O B Ca Ca B O O B O O O O B O O B Ca Ca B O O B O O O O B O O B Ca Ca B O O B O O O O B O O B Ca Ca B O O B O O O O B O O B Ca Ca B O O B O O O O B O O B Ca Ca B O O B O O O O B O O B Ca Ca B O O B O O O O B O O B Ca Ca B O O B O O Sb Al Al Sb Sb Al Al Sb Sb Al Al Sb Sb Al Al Sb Sb Al Al Sb Sb Al Al Sb Sb Al Al Sb Sb Al Al Sb Sb Al Al Sb Sb Al Al Sb Sb Al Al Sb Sb Al Al Sb Sb Al Al Sb Sb Al Al Sb Sb Al Al Sb Sb Al Al Sb Sb Al Al Sb Sb Al Al Sb Sb Al Al Sb Sb Al Al Sb Sb Al Al Sb Sb Al Al Sb Sb Al Al Sb Sb Al Al Sb", "substrate_atoms": 196, "positions_from_the_learned_potential_A": [[-7.39, -8.44, 7.66], [-4.89, -6.91, 7.36], [-7.83, -7.21, 7.58], [-7.03, -6.05, 7.79], [-5.24, -2.64, 8.43], [-5.67, -6.1, 8.12], [-7.57, -3.89, 8.74], [-7.38, -10.14, 8.92], [-5.65, -1.58, 9.08], [-5.26, -5.29, 9.12], [-7.04, -1.44, 9.28], [-7.8, -0.33, 9.6], [-4.9, -0.55, 9.67], [-5.34, -9.97, 9.96], [-7.36, -12.23, 9.88], [-7.84, -8.67, 10.66], [-4.95, -8.82, 10.53], [-5.7, -7.78, 11.0], [-7.57, -3.94, 11.03], [-7.08, -7.63, 11.17], [-5.25, -5.27, 11.38], [-5.45, -11.9, 11.35], [-7.13, -2.95, 11.78], [-7.52, -6.56, 11.81], [-5.75, -2.86, 12.0], [-4.99, -1.77, 12.4], [-7.89, -1.98, 12.44], [-7.41, -11.43, 12.67], [-5.43, -0.58, 12.77], [-4.95, -10.04, 13.07], [-7.84, -10.26, 13.11], [-7.09, -9.17, 13.53], [-5.26, -5.41, 13.72], [-5.7, -9.07, 13.73], [-7.58, -6.74, 14.1], [-7.39, -0.18, 14.1], [-5.7, -4.41, 14.47], [-5.26, -8.07, 14.48], [-7.09, -4.31, 14.67], [-7.84, -3.22, 15.09], [-4.95, -3.44, 15.13], [-5.43, -12.86, 15.41], [-7.4, -2.04, 15.49], [-7.88, -11.46, 15.77], [-4.99, -11.68, 15.81], [-5.74, -10.59, 16.23], [-7.57, -6.83, 16.42], [-7.13, -10.49, 16.43], [-5.25, -8.16, 16.8], [-5.44, -1.6, 16.8], [-7.13, -5.83, 17.17], [-7.57, -9.49, 17.18], [-5.74, -5.73, 17.37], [-4.99, -4.64, 17.8], [-7.88, -4.86, 17.83], [-7.4, -1.15, 18.12], [-5.43, -3.46, 18.19], [-4.95, -12.88, 18.48], [-7.84, -13.1, 18.51], [-7.09, -12.01, 18.93], [-5.26, -8.25, 19.12], [-5.7, -11.91, 19.13], [-7.58, -9.58, 19.5], [-7.39, -3.02, 19.5], [-5.7, -7.25, 19.88], [-5.26, -10.91, 19.89], [-7.09, -7.15, 20.07], [-7.84, -6.06, 20.5], [-4.95, -6.28, 20.53], [-5.43, -2.63, 20.86], [-7.41, -4.89, 20.96], [-7.87, -1.21, 21.17], [-4.99, -1.42, 21.2], [-5.74, -0.32, 21.57], [-7.53, -9.68, 21.82], [-7.12, -0.23, 21.8], [-5.25, -11.04, 22.18], [-5.45, -4.46, 22.24], [-7.11, -8.7, 22.58], [-7.54, -12.34, 22.51], [-5.74, -8.55, 22.79], [-4.99, -7.5, 23.28], [-7.89, -7.76, 23.26], [-7.38, -4.13, 23.75], [-5.41, -6.36, 23.86], [-4.96, -2.68, 23.89], [-7.85, -2.9, 24.01], [-7.1, -1.78, 24.27], [-5.33, -11.14, 24.48], [-5.7, -1.6, 24.37], [-7.52, -12.47, 24.8], [-7.49, -6.08, 24.81], [-5.62, -10.16, 25.32], [-5.28, -0.45, 24.82], [-6.93, -10.12, 25.86], [-7.72, -9.02, 26.1], [-4.79, -9.15, 25.74], [-7.22, -7.79, 26.49], [-3.11, -8.44, 7.66], [-9.17, -6.91, 7.36], [-3.55, -7.21, 7.58], [-2.76, -6.05, 7.79], [-0.96, -2.64, 8.43], [-9.94, -6.1, 8.12], [-3.3, -3.89, 8.74], [-11.65, -10.14, 8.92], [-1.37, -1.58, 9.08], [-9.54, -5.29, 9.12], [-2.76, -1.44, 9.28], [-3.52, -0.33, 9.6], [-0.62, -0.55, 9.67], [-9.61, -9.97, 9.96], [-11.63, -12.23, 9.88], [-3.57, -8.67, 10.66], [-9.22, -8.82, 10.53], [-9.98, -7.78, 11.0], [-3.29, -3.94, 11.03], [-2.81, -7.63, 11.17], [-9.53, -5.27, 11.38], [-9.73, -11.9, 11.35], [-2.86, -2.95, 11.78], [-3.24, -6.56, 11.81], [-1.47, -2.86, 12.0], [-0.72, -1.77, 12.4], [-3.61, -1.98, 12.44], [-11.68, -11.43, 12.67], [-1.16, -0.58, 12.77], [-9.22, -10.04, 13.07], [-3.56, -10.26, 13.11], [-11.36, -9.17, 13.53], [-9.54, -5.41, 13.72], [-9.98, -9.07, 13.73], [-3.3, -6.74, 14.1], [-3.11, -0.18, 14.1], [-9.98, -4.41, 14.47], [-9.54, -8.07, 14.48], [-2.81, -4.31, 14.67], [-3.56, -3.22, 15.09], [-9.22, -3.44, 15.13], [-9.7, -12.86, 15.41], [-3.13, -2.04, 15.49], [-12.16, -11.46, 15.77], [-9.27, -11.68, 15.81], [-10.02, -10.59, 16.23], [-3.29, -6.83, 16.42], [-11.41, -10.49, 16.43], [-9.53, -8.16, 16.8], [-1.16, -1.6, 16.8], [-2.85, -5.83, 17.17], [-3.29, -9.49, 17.18], [-10.02, -5.73, 17.37], [-9.27, -4.64, 17.8], [-3.61, -4.86, 17.83], [-3.13, -1.15, 18.12], [-1.15, -3.46, 18.19], [-9.22, -12.88, 18.48], [-12.11, -13.1, 18.51], [-11.36, -12.01, 18.93], [-9.54, -8.25, 19.12], [-9.98, -11.91, 19.13], [-3.3, -9.58, 19.5], [-3.11, -3.02, 19.5], [-9.98, -7.25, 19.88], [-9.54, -10.91, 19.89], [-2.81, -7.15, 20.07], [-3.56, -6.06, 20.5], [-9.22, -6.28, 20.53], [-1.14, -2.62, 20.85], [-3.13, -4.89, 20.92], [-3.6, -1.22, 21.16], [-0.7, -1.43, 21.2], [-1.46, -0.33, 21.57], [-3.31, -9.66, 21.82], [-2.84, -0.23, 21.78], [-9.51, -11.06, 22.18], [-9.75, -4.45, 22.21], [-2.87, -8.63, 22.51], [-11.82, -12.35, 22.54], [-10.03, -8.5, 22.67], [-9.27, -7.51, 23.23], [-3.61, -7.63, 23.13], [-3.14, -4.08, 23.58], [-9.63, -6.33, 23.76], [-9.23, -2.72, 23.95], [-3.57, -2.87, 23.92], [-2.81, -1.77, 24.26], [-9.23, -10.92, 24.41], [-1.43, -1.66, 24.5], [-11.89, -12.52, 24.83], [-3.11, -5.97, 24.83], [-9.78, -10.02, 25.19], [-1.01, -0.6, 25.13], [-11.18, -9.98, 25.3], [-3.4, -8.9, 25.74], [-9.07, -9.07, 25.93], [-2.99, -7.71, 26.11], [-6.35, -3.76, 53.12], [-4.82, -3.62, 51.09], [-7.89, -12.38, 51.1], [-4.22, -1.43, 49.69], [-8.48, -1.44, 49.69], [-2.07, -1.47, 48.11], [-6.35, -1.43, 48.1], [-6.35, -3.64, 46.58], [-10.63, -12.39, 46.58], [-4.21, -3.64, 45.0], [-8.49, -12.39, 45.0], [-4.21, -1.45, 43.47], [-8.49, -1.45, 43.47], [-2.07, -1.45, 41.89], [-6.35, -1.45, 41.89], [-6.35, -3.64, 40.36], [-10.63, -12.39, 40.36], [-4.21, -3.64, 38.78], [-8.49, -12.39, 38.78], [-4.21, -1.45, 37.25], [-8.49, -1.45, 37.25], [-2.07, -1.45, 35.67], [-6.35, -1.45, 35.67], [-6.35, -3.64, 34.14], [-10.63, -12.39, 34.14], [-4.22, -3.64, 32.6], [-8.44, -12.39, 32.54], [-4.16, -1.5, 31.01], [-8.52, -1.45, 30.95], [-2.08, -2.17, 29.48], [-6.31, -0.88, 29.62], [-10.24, -12.46, 27.66], [-10.63, -8.14, 53.12], [-9.1, -8.0, 51.09], [-7.89, -3.62, 51.1], [-8.5, -5.81, 49.69], [-4.2, -5.81, 49.69], [-6.35, -5.85, 48.11], [-2.07, -5.81, 48.1], [-10.63, -8.02, 46.58], [-2.07, -3.64, 46.58], [-8.49, -8.02, 45.0], [-8.49, -3.64, 45.0], [-8.49, -5.83, 43.47], [-4.21, -5.83, 43.47], [-6.35, -5.83, 41.89], [-2.07, -5.83, 41.89], [-10.63, -8.02, 40.36], [-2.07, -3.64, 40.36], [-8.49, -8.02, 38.78], [-8.49, -3.64, 38.78], [-8.49, -5.83, 37.25], [-4.21, -5.83, 37.25], [-6.35, -5.83, 35.67], [-2.07, -5.83, 35.67], [-10.63, -8.02, 34.14], [-2.07, -3.64, 34.14], [-8.52, -8.0, 32.6], [-8.48, -3.56, 32.59], [-8.71, -5.78, 31.13], [-4.27, -5.82, 31.05], [-6.55, -6.35, 29.85], [-2.19, -5.28, 29.52], [-1.92, -3.78, 27.47], [-6.35, -12.52, 53.12], [-4.82, -12.37, 51.09], [-3.62, -8.0, 51.1], [-4.22, -10.19, 49.69], [-8.48, -10.19, 49.69], [-10.63, -10.22, 48.11], [-6.35, -10.18, 48.1], [-6.35, -12.39, 46.58], [-6.35, -8.02, 46.58], [-4.21, -12.39, 45.0], [-4.21, -8.02, 45.0], [-4.21, -10.2, 43.47], [-8.49, -10.2, 43.47], [-10.63, -10.2, 41.89], [-6.35, -10.2, 41.89], [-6.35, -12.39, 40.36], [-6.35, -8.02, 40.36], [-4.21, -12.39, 38.78], [-4.21, -8.02, 38.78], [-4.21, -10.2, 37.25], [-8.49, -10.2, 37.25], [-10.63, -10.2, 35.67], [-6.35, -10.2, 35.67], [-6.35, -12.39, 34.14], [-6.35, -8.02, 34.14], [-4.25, -12.4, 32.55], [-4.18, -8.01, 32.59], [-4.17, -10.19, 31.03], [-8.5, -10.15, 31.0], [-10.61, -10.85, 29.59], [-6.32, -9.34, 29.78], [-5.61, -7.68, 27.81]], "relaxed_positions_A": [[-7.39, -8.44, 7.66], [-4.89, -6.91, 7.36], [-7.83, -7.21, 7.58], [-7.03, -6.05, 7.79], [-5.24, -2.64, 8.43], [-5.67, -6.1, 8.12], [-7.57, -3.89, 8.74], [-7.38, -10.14, 8.92], [-5.65, -1.58, 9.08], [-5.26, -5.29, 9.12], [-7.04, -1.44, 9.28], [-7.8, -0.33, 9.6], [-4.9, -0.55, 9.67], [-5.34, -9.97, 9.96], [-7.36, -12.23, 9.88], [-7.84, -8.67, 10.66], [-4.95, -8.82, 10.53], [-5.7, -7.78, 11.0], [-7.57, -3.94, 11.03], [-7.08, -7.63, 11.17], [-5.25, -5.27, 11.38], [-5.45, -11.9, 11.35], [-7.13, -2.95, 11.78], [-7.52, -6.56, 11.81], [-5.75, -2.86, 12.0], [-4.99, -1.77, 12.4], [-7.89, -1.98, 12.44], [-7.41, -11.43, 12.67], [-5.43, -0.58, 12.77], [-4.95, -10.04, 13.07], [-7.84, -10.26, 13.11], [-7.09, -9.17, 13.53], [-5.26, -5.41, 13.72], [-5.7, -9.07, 13.73], [-7.58, -6.74, 14.1], [-7.39, -0.18, 14.1], [-5.7, -4.41, 14.47], [-5.26, -8.07, 14.48], [-7.09, -4.31, 14.67], [-7.84, -3.22, 15.09], [-4.95, -3.44, 15.13], [-5.43, -12.86, 15.41], [-7.4, -2.04, 15.49], [-7.88, -11.46, 15.77], [-4.99, -11.68, 15.81], [-5.74, -10.59, 16.23], [-7.57, -6.83, 16.42], [-7.13, -10.49, 16.43], [-5.25, -8.16, 16.8], [-5.44, -1.6, 16.8], [-7.13, -5.83, 17.17], [-7.57, -9.49, 17.18], [-5.74, -5.73, 17.37], [-4.99, -4.64, 17.8], [-7.88, -4.86, 17.83], [-7.4, -1.15, 18.12], [-5.43, -3.46, 18.19], [-4.95, -12.88, 18.48], [-7.84, -13.1, 18.51], [-7.09, -12.01, 18.93], [-5.26, -8.25, 19.12], [-5.7, -11.91, 19.13], [-7.58, -9.58, 19.5], [-7.39, -3.02, 19.5], [-5.7, -7.25, 19.88], [-5.26, -10.91, 19.89], [-7.09, -7.15, 20.07], [-7.84, -6.06, 20.5], [-4.95, -6.28, 20.53], [-5.44, -2.62, 20.85], [-7.4, -4.89, 20.93], [-7.88, -1.2, 21.15], [-5.0, -1.41, 21.19], [-5.75, -0.31, 21.55], [-7.56, -9.65, 21.81], [-7.13, -0.22, 21.79], [-5.25, -11.03, 22.19], [-5.46, -4.46, 22.26], [-7.14, -8.67, 22.58], [-7.54, -12.34, 22.51], [-5.76, -8.53, 22.79], [-5.01, -7.47, 23.27], [-7.91, -7.72, 23.25], [-7.41, -4.12, 23.68], [-5.44, -6.34, 23.84], [-4.98, -2.68, 23.87], [-7.87, -2.89, 23.96], [-7.12, -1.78, 24.26], [-5.3, -11.15, 24.46], [-5.72, -1.6, 24.35], [-7.53, -12.48, 24.84], [-7.51, -6.04, 24.85], [-5.61, -10.16, 25.3], [-5.3, -0.45, 24.8], [-6.93, -10.14, 25.8], [-7.72, -9.03, 26.05], [-4.79, -9.15, 25.7], [-7.2, -7.79, 26.35], [-3.11, -8.44, 7.66], [-9.17, -6.91, 7.36], [-3.55, -7.21, 7.58], [-2.76, -6.05, 7.79], [-0.96, -2.64, 8.43], [-9.94, -6.1, 8.12], [-3.3, -3.89, 8.74], [-11.65, -10.14, 8.92], [-1.37, -1.58, 9.08], [-9.54, -5.29, 9.12], [-2.76, -1.44, 9.28], [-3.52, -0.33, 9.6], [-0.62, -0.55, 9.67], [-9.61, -9.97, 9.96], [-11.63, -12.23, 9.88], [-3.57, -8.67, 10.66], [-9.22, -8.82, 10.53], [-9.98, -7.78, 11.0], [-3.29, -3.94, 11.03], [-2.81, -7.63, 11.17], [-9.53, -5.27, 11.38], [-9.73, -11.9, 11.35], [-2.86, -2.95, 11.78], [-3.24, -6.56, 11.81], [-1.47, -2.86, 12.0], [-0.72, -1.77, 12.4], [-3.61, -1.98, 12.44], [-11.68, -11.43, 12.67], [-1.16, -0.58, 12.77], [-9.22, -10.04, 13.07], [-3.56, -10.26, 13.11], [-11.36, -9.17, 13.53], [-9.54, -5.41, 13.72], [-9.98, -9.07, 13.73], [-3.3, -6.74, 14.1], [-3.11, -0.18, 14.1], [-9.98, -4.41, 14.47], [-9.54, -8.07, 14.48], [-2.81, -4.31, 14.67], [-3.56, -3.22, 15.09], [-9.22, -3.44, 15.13], [-9.7, -12.86, 15.41], [-3.13, -2.04, 15.49], [-12.16, -11.46, 15.77], [-9.27, -11.68, 15.81], [-10.02, -10.59, 16.23], [-3.29, -6.83, 16.42], [-11.41, -10.49, 16.43], [-9.53, -8.16, 16.8], [-1.16, -1.6, 16.8], [-2.85, -5.83, 17.17], [-3.29, -9.49, 17.18], [-10.02, -5.73, 17.37], [-9.27, -4.64, 17.8], [-3.61, -4.86, 17.83], [-3.13, -1.15, 18.12], [-1.15, -3.46, 18.19], [-9.22, -12.88, 18.48], [-12.11, -13.1, 18.51], [-11.36, -12.01, 18.93], [-9.54, -8.25, 19.12], [-9.98, -11.91, 19.13], [-3.3, -9.58, 19.5], [-3.11, -3.02, 19.5], [-9.98, -7.25, 19.88], [-9.54, -10.91, 19.89], [-2.81, -7.15, 20.07], [-3.56, -6.06, 20.5], [-9.22, -6.28, 20.53], [-1.15, -2.62, 20.83], [-3.12, -4.88, 20.9], [-3.61, -1.2, 21.14], [-0.71, -1.42, 21.19], [-1.47, -0.32, 21.57], [-3.33, -9.64, 21.81], [-2.85, -0.22, 21.78], [-9.52, -11.04, 22.2], [-9.76, -4.44, 22.23], [-2.88, -8.61, 22.51], [-11.83, -12.34, 22.54], [-10.05, -8.48, 22.68], [-9.29, -7.49, 23.23], [-3.63, -7.59, 23.11], [-3.16, -4.08, 23.55], [-9.66, -6.31, 23.76], [-9.25, -2.69, 23.88], [-3.59, -2.87, 23.9], [-2.84, -1.76, 24.23], [-9.23, -10.93, 24.4], [-1.45, -1.66, 24.47], [-11.9, -12.53, 24.86], [-3.13, -5.95, 24.88], [-9.78, -10.06, 25.21], [-1.03, -0.6, 25.12], [-11.19, -10.03, 25.31], [-3.4, -8.92, 25.71], [-9.07, -9.12, 25.96], [-2.95, -7.74, 26.03], [-6.33, -3.74, 53.1], [-4.8, -3.6, 51.07], [-7.87, -12.35, 51.08], [-4.2, -1.41, 49.68], [-8.46, -1.41, 49.68], [-2.06, -1.45, 48.1], [-6.33, -1.41, 48.08], [-6.33, -3.62, 46.56], [-10.61, -12.37, 46.56], [-4.19, -3.62, 44.99], [-8.47, -12.37, 44.99], [-4.19, -1.43, 43.46], [-8.47, -1.43, 43.46], [-2.05, -1.43, 41.88], [-6.33, -1.43, 41.88], [-6.33, -3.62, 40.35], [-10.61, -12.37, 40.35], [-4.19, -3.62, 38.77], [-8.47, -12.37, 38.77], [-4.19, -1.43, 37.24], [-8.47, -1.43, 37.24], [-2.05, -1.43, 35.66], [-6.33, -1.43, 35.66], [-6.33, -3.62, 34.13], [-10.61, -12.37, 34.13], [-4.2, -3.62, 32.56], [-8.44, -12.37, 32.51], [-4.12, -1.49, 30.98], [-8.5, -1.43, 30.93], [-2.04, -2.26, 29.46], [-6.27, -0.84, 29.63], [-10.13, -12.45, 27.64], [-10.61, -8.12, 53.1], [-9.08, -7.98, 51.07], [-7.87, -3.6, 51.08], [-8.48, -5.79, 49.68], [-4.18, -5.79, 49.68], [-6.33, -5.83, 48.1], [-2.06, -5.78, 48.08], [-10.61, -7.99, 46.56], [-2.05, -3.62, 46.56], [-8.47, -7.99, 44.99], [-8.47, -3.62, 44.99], [-8.47, -5.8, 43.46], [-4.19, -5.8, 43.46], [-6.33, -5.8, 41.88], [-2.05, -5.8, 41.88], [-10.61, -7.99, 40.35], [-2.05, -3.62, 40.35], [-8.47, -7.99, 38.77], [-8.47, -3.62, 38.77], [-8.47, -5.8, 37.24], [-4.19, -5.8, 37.24], [-6.33, -5.8, 35.66], [-2.05, -5.8, 35.66], [-10.61, -7.99, 34.13], [-2.05, -3.62, 34.13], [-8.49, -8.0, 32.57], [-8.47, -3.55, 32.57], [-8.76, -5.77, 31.15], [-4.28, -5.81, 31.01], [-6.61, -6.42, 29.91], [-2.19, -5.16, 29.53], [-1.89, -3.79, 27.37], [-6.33, -12.49, 53.1], [-4.8, -12.35, 51.07], [-3.6, -7.98, 51.08], [-4.2, -10.16, 49.68], [-8.46, -10.16, 49.68], [-10.61, -10.2, 48.1], [-6.33, -10.16, 48.08], [-6.33, -12.37, 46.56], [-6.33, -7.99, 46.56], [-4.19, -12.37, 44.99], [-4.19, -7.99, 44.99], [-4.19, -10.18, 43.46], [-8.47, -10.18, 43.46], [-10.61, -10.18, 41.88], [-6.33, -10.18, 41.88], [-6.33, -12.37, 40.35], [-6.33, -7.99, 40.35], [-4.19, -12.37, 38.77], [-4.19, -7.99, 38.77], [-4.19, -10.18, 37.24], [-8.47, -10.18, 37.24], [-10.61, -10.18, 35.66], [-6.33, -10.18, 35.66], [-6.33, -12.37, 34.13], [-6.33, -7.99, 34.13], [-4.22, -12.38, 32.53], [-4.16, -8.0, 32.55], [-4.17, -10.18, 31.01], [-8.49, -10.13, 30.99], [-10.6, -10.87, 29.6], [-6.31, -9.14, 29.85], [-5.65, -7.59, 27.76]], "largest_force_eV_per_A": 0.076}, "notes_on_the_results": {"warnings": ["CaB₂O₄'s bare levels, and so the dipole, are those of its partly filled plane, and may be far from a real surface's. So may the line-up, where the crystals hardly bond.", "Alone, the slab of AlSb has states deep in its gap, as a face that isn't fully reconstructed does. Its bare levels, the dipole and the work may therefore be far from a real surface's, and so may the line-up where the crystals hardly bond.", "The joined cell has next to no gap in r²SCAN, so the offsets depend on how the states there are filled."]}, "run_times": ["structure search with the learned potential PET-MAD and D3 (292 atoms): 1,020 s on 16 vCPUs (AMD EPYC).", "r²SCAN+rVV10 potentials and edges of a bulk crystal in our DFT code, 2 runs (2 to 28 atoms): 8 to 9 s each on 16 vCPUs (AMD EPYC).", "HSE06 band edges of a bulk crystal in our DFT code (28 atoms): 10 s on 60 vCPUs (AMD EPYC).", "HSE06 band edges of a bulk crystal in our DFT code (2 atoms): 15 s on 16 vCPUs (AMD EPYC).", "r²SCAN+rVV10 relaxation of a slab in our DFT code, 3 runs (96 to 292 atoms): 163 to 2,051 s each on 16 vCPUs (Intel Xeon).", "r²SCAN+rVV10 single point of a slab in our DFT code, 3 runs (96 to 292 atoms): 111 to 929 s each on 16 vCPUs (Intel Xeon)."]}